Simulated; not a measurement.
{"series": "Wet etching by two HF, with 3 further water molecules: Si–SiH₃, with H or OH on the centre", "what_changes": "the number of OH groups on the centre", "about": "These values are gathered from the members' own records, and the series may have further members that aren't given here. A pair of members is compared in the methods that have both. The methods disagree on it if two put it in opposite orders, each by more than any stated margin, and it's otherwise too close to tell if one is within that margin. Signs are counted likewise. A percentage is null where the mean size is within the margin. Agreement between methods doesn't show that they're right.", "quantities": [{"quantity": "the free-energy barrier at 25 °C, in kJ/mol, as the largest rise from the separate reactants, their complex or an intermediate", "methods_and_checks": ["Each cluster is a free molecule, whose name gives the bond that breaks after a dash, or as atoms 1 and 2 of its SMILES, and one step's rate isn't a film's etch rate. The functionals' values are def2-TZVPD single points by PySCF 2.15.1, in SMD water unless another continuum is named, on B3LYP-D4's structures, which a learned potential proposed, and with B3LYP-D4's vibrations. Any CCSD(T) is Psi4 1.11's DLPNO, with MP2's correction to the basis limit and ωB97M-V's solvation. The separate reactants are the cluster alone, and the etchant with its waters, each at 1 mol/L but for water, which is pure. Every method's barrier is along the path whose top is the lowest found by ωB97M-V, though it may start from a minimum beside that path, and every method's highest free energy is on that same path, which needn't be the lowest by the other methods. These calculations missed their check against measurements. ωB97M-V's barriers are 13 kJ/mol (17%) off on average for molecules in water, and order 49 of 53 clearly different pairs rightly, but its differences are about as far off as the measured ones are large. Against films' etch rates it's 27 kJ/mol (30%) off for Si, Ge and their compounds, and 44 (54%) too low for metals' oxides. It orders only 24 of 35 clear pairs of films rightly, and wrongly makes nitride faster than silica in dilute HF, and Ge slower than Si in H₂O₂.", "The etchant's parts start together, and the cost of bringing them together from a dilute bath is left out."], "members": [{"member": "SiH₃–SiH₃", "note": "Direct. Its zero leaves out the coming together of HF and HF from a dilute bath, whose free energy is +4 kJ/mol by ωB97M-V at 1 mol/L, from three waters round each.", "ωB97M-V": 118.2, "PBE0-D3(BJ)": 119.7, "r²SCAN-D4": 115.0, "LC-ωPBE-D3(BJ)": 132.3, "CCSD(T)": 130.4, "ωB97M-V in C-PCM": 129.9}, {"member": "Si(OH)₃–SiH₃", "note": "Associative. Its zero leaves out the coming together of HF and HF from a dilute bath, whose free energy is +4 kJ/mol by ωB97M-V at 1 mol/L, from three waters round each.", "ωB97M-V": 78.6, "PBE0-D3(BJ)": 81.7, "r²SCAN-D4": 75.3, "LC-ωPBE-D3(BJ)": 100.0, "CCSD(T)": 88.3, "ωB97M-V in C-PCM": 90.0}], "agreement": {"margin": 4.0, "all methods": {"on_each_member's_sign": {"agree": 2, "disagree": 0}, "on_each_pair's_order": {"agree": 1, "disagree": 0}}, "PBE0-D3(BJ) against ωB97M-V": {"on_each_member's_sign": {"agree": 2, "disagree": 0}, "on_each_pair's_order": {"agree": 1, "disagree": 0}, "mean_difference": 2.3, "mean_absolute_difference_as_percent_of_the_mean_size": 2.3, "mean_absolute_difference_in_changes_between_members_as_percent_of_their_mean_size": 4.0}, "r²SCAN-D4 against ωB97M-V": {"on_each_member's_sign": {"agree": 2, "disagree": 0}, "on_each_pair's_order": {"agree": 1, "disagree": 0}, "mean_difference": -3.25, "mean_absolute_difference_as_percent_of_the_mean_size": 3.3, "mean_absolute_difference_in_changes_between_members_as_percent_of_their_mean_size": 0.3}, "LC-ωPBE-D3(BJ) against ωB97M-V": {"on_each_member's_sign": {"agree": 2, "disagree": 0}, "on_each_pair's_order": {"agree": 1, "disagree": 0}, "mean_difference": 17.8, "mean_absolute_difference_as_percent_of_the_mean_size": 18.0, "mean_absolute_difference_in_changes_between_members_as_percent_of_their_mean_size": 18.4}, "CCSD(T) against ωB97M-V": {"on_each_member's_sign": {"agree": 2, "disagree": 0}, "on_each_pair's_order": {"agree": 1, "disagree": 0}, "mean_difference": 11.0, "mean_absolute_difference_as_percent_of_the_mean_size": 11.1, "mean_absolute_difference_in_changes_between_members_as_percent_of_their_mean_size": 6.3}, "ωB97M-V in C-PCM against ωB97M-V": {"on_each_member's_sign": {"agree": 2, "disagree": 0}, "on_each_pair's_order": {"agree": 1, "disagree": 0}, "mean_difference": 11.6, "mean_absolute_difference_as_percent_of_the_mean_size": 11.7, "mean_absolute_difference_in_changes_between_members_as_percent_of_their_mean_size": 0.8}}}, {"quantity": "the path's highest free energy above the separate reactants at 25 °C, in kJ/mol", "methods_and_checks": ["Each cluster is a free molecule, whose name gives the bond that breaks after a dash, or as atoms 1 and 2 of its SMILES, and one step's rate isn't a film's etch rate. The functionals' values are def2-TZVPD single points by PySCF 2.15.1, in SMD water unless another continuum is named, on B3LYP-D4's structures, which a learned potential proposed, and with B3LYP-D4's vibrations. Any CCSD(T) is Psi4 1.11's DLPNO, with MP2's correction to the basis limit and ωB97M-V's solvation. The separate reactants are the cluster alone, and the etchant with its waters, each at 1 mol/L but for water, which is pure. Every method's barrier is along the path whose top is the lowest found by ωB97M-V, though it may start from a minimum beside that path, and every method's highest free energy is on that same path, which needn't be the lowest by the other methods. These calculations missed their check against measurements. ωB97M-V's barriers are 13 kJ/mol (17%) off on average for molecules in water, and order 49 of 53 clearly different pairs rightly, but its differences are about as far off as the measured ones are large. Against films' etch rates it's 27 kJ/mol (30%) off for Si, Ge and their compounds, and 44 (54%) too low for metals' oxides. It orders only 24 of 35 clear pairs of films rightly, and wrongly makes nitride faster than silica in dilute HF, and Ge slower than Si in H₂O₂.", "The etchant's parts start together, and the cost of bringing them together from a dilute bath is left out."], "members": [{"member": "SiH₃–SiH₃", "ωB97M-V": 118.2, "PBE0-D3(BJ)": 119.7, "r²SCAN-D4": 115.0, "LC-ωPBE-D3(BJ)": 132.3, "CCSD(T)": 130.4, "ωB97M-V in C-PCM": 129.9}, {"member": "Si(OH)₃–SiH₃", "ωB97M-V": 78.6, "PBE0-D3(BJ)": 81.7, "r²SCAN-D4": 75.3, "LC-ωPBE-D3(BJ)": 100.0, "CCSD(T)": 88.3, "ωB97M-V in C-PCM": 90.0}], "agreement": {"margin": 4.0, "all methods": {"on_each_member's_sign": {"agree": 2, "disagree": 0}, "on_each_pair's_order": {"agree": 1, "disagree": 0}}, "PBE0-D3(BJ) against ωB97M-V": {"on_each_member's_sign": {"agree": 2, "disagree": 0}, "on_each_pair's_order": {"agree": 1, "disagree": 0}, "mean_difference": 2.3, "mean_absolute_difference_as_percent_of_the_mean_size": 2.3, "mean_absolute_difference_in_changes_between_members_as_percent_of_their_mean_size": 4.0}, "r²SCAN-D4 against ωB97M-V": {"on_each_member's_sign": {"agree": 2, "disagree": 0}, "on_each_pair's_order": {"agree": 1, "disagree": 0}, "mean_difference": -3.25, "mean_absolute_difference_as_percent_of_the_mean_size": 3.3, "mean_absolute_difference_in_changes_between_members_as_percent_of_their_mean_size": 0.3}, "LC-ωPBE-D3(BJ) against ωB97M-V": {"on_each_member's_sign": {"agree": 2, "disagree": 0}, "on_each_pair's_order": {"agree": 1, "disagree": 0}, "mean_difference": 17.8, "mean_absolute_difference_as_percent_of_the_mean_size": 18.0, "mean_absolute_difference_in_changes_between_members_as_percent_of_their_mean_size": 18.4}, "CCSD(T) against ωB97M-V": {"on_each_member's_sign": {"agree": 2, "disagree": 0}, "on_each_pair's_order": {"agree": 1, "disagree": 0}, "mean_difference": 11.0, "mean_absolute_difference_as_percent_of_the_mean_size": 11.1, "mean_absolute_difference_in_changes_between_members_as_percent_of_their_mean_size": 6.3}, "ωB97M-V in C-PCM against ωB97M-V": {"on_each_member's_sign": {"agree": 2, "disagree": 0}, "on_each_pair's_order": {"agree": 1, "disagree": 0}, "mean_difference": 11.6, "mean_absolute_difference_as_percent_of_the_mean_size": 11.7, "mean_absolute_difference_in_changes_between_members_as_percent_of_their_mean_size": 0.8}}}]}